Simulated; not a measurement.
{"property": "local vibrational modes of a defect", "host": "silicon", "formula": "Si", "defect": "Zn on a site of Si paired with an interstitial Li", "symbol": "Zn_Si–Li_i", "charge": "0", "space_group_of_the_host": "Fd-3m", "series": ["Local modes of an interstitial Li paired with another defect, in silicon", "Local modes of Zn_Si–Li_i in silicon, by charge", "Local modes of Zn_Si–Li_i(0) across hosts"], "method": "Every value is calculated by DFT, and not measured, in the plane-wave PAW program VASP 6.6.1, and is in the meta-GGA r²SCAN unless it's under another method's name. The cell has 216 sites, on the lattice of r²SCAN in our DFT code, with one mean-value k-point, a cutoff of 500 eV and the PAW files Li_sv_GW, Si and Zn_GW. Each run began with a rough one in PBEsol. The form and spin that it starts from were the lowest at this charge in HSE06, in a search of many sites, shapes and spins in our DFT code, on an earlier build, in which this charge is stable for some Fermi levels. That leaves out states whose carrier spreads into the host's bands. Such a search misses a lower form in about 4% of cases. r²SCAN relaxed that start, and moved the light atom (Li#1) by ±0.02 Å along three axes. The other force constants began as the perfect supercell's in r²SCAN, with guessed springs for new bonds. Those that a local mode needs were then calculated, by further moves along it, until at least 95% of it lay along calculated moves. That analysis is by our own code. To compare methods, r²SCAN, the screened hybrid HSE06 and the GGAs PBEsol and RPBE were each set to relax the defect in a cell of 64 sites with one k-point, and to move one light atom there along its stiffest axis. All keep that one lattice. Each method's own would change its values. There is no dispersion term, spin–orbit coupling, temperature or zero-point expansion of the lattice.", "lab_check": "For modes of heavier atoms, r²SCAN passed a check against 45 measured lines in semiconductors, with none in an oxide. It found no mode for one. Its harmonic values of the rest were 2.0% off on average and 9% at worst, and its changes between defects in one host were 8% off, with the right sign in 269 of the 270 that were over 3%. HSE06 was about 2% off, and PBEsol and RPBE 3 to 4% too low. Over both H and heavier atoms, 45 isotope shifts were 4.6% off. Most of the measured lines were read in abstracts, reviews and tables, and no mode in a gap of the host's bands was among them.", "known_error": "In four defects in silicon, a 2×2×2 k-mesh changed the local modes in this cell by at most 1.3%. But it changed the two of H beside Pt by 6% and 25%, and H beside Ag didn't converge on it, so a defect with a deep level and a soft bond can be much further off. Harder PAW files at 950 eV changed 115 defects' modes by 0.5% on average and 7% at most. Moving every atom changed three defects' by at most 0.2%. A mode near a band's edge can count as local in one cell and not in another, and one can be missed if it's weakly localised, above all in a gap, or if it lies mostly on a displaced neighbour. Under 1,000 cm⁻¹ HSE06's values, which come from its forces, are now and then rough. ", "definitions": "A local mode here lies outside the perfect crystal's phonon bands (over 1% above their top, or in a gap and 2.5% clear of them), and has at least 30% of its kinetic energy on the light atoms and their neighbours. The defect's other atoms may have modes of their own, which are given apart, and only where they were calculated and lie over 2% above the bands. The point group is that of the atoms within about 3 Å of the defect, to 0.05 Å. Modes that it makes degenerate are given as one, at their mean, since the cell's shape and its k-points can split them, and can lower the point group too. Wavenumbers are harmonic unless they're called anharmonic, and are for each element's commonest isotope. Whether a mode shows in infrared absorption or Raman scattering isn't calculated. A light atom's force constants and own wavenumbers are with every other atom held, along its three principal axes, and aren't lines of a spectrum. Its quartiles are those of the wavenumbers among which its kinetic energy along that axis is shared once all atoms move. Inside the host's bands these are rough, since they rest mostly on the perfect crystal's force constants, and are no sharp lines. A small v is a vacancy.", "notes": ["In r²SCAN an empty level lies only 0.13 eV above a filled one of the same spin, which can soften its modes too much."], "structure_in_r²SCAN": {"shape": "One Li lies between the sites, with 1 Zn at 2.37 Å and 9 Si at 2.49 to 2.82 Å. One Zn lies on a 4-fold site of Si, with 4 Si at 2.30 to 2.46 Å and 1 Li at 2.37 Å. Those two atoms are 2.37 Å apart.", "point_group": "within 0.15 Å of C3v", "atoms_Å": {"Li#1": "0.000 0.000 0.000", "Zn#2": "-1.383 1.367 -1.352", "Si#3": "-1.352 -1.488 1.474", "Si#4": "1.487 -1.479 -1.348", "Si#5": "1.499 1.344 1.473", "Si#6": "0.125 2.641 0.050", "Si#7": "-2.645 -0.088 0.061", "Si#8": "0.113 -0.071 -2.673", "Si#9": "0.080 -0.080 2.788", "Si#10": "0.076 -2.805 0.068", "Si#11": "2.820 -0.079 0.066"}, "largest_force_left_eV/Å": 0.008}, "electrons_in_r²SCAN": {"net_spin_μB": 1, "moments_in_the_atoms'_spheres_μB": {"Si#8": 0.07}, "least_gap_within_one_spin_at_the_k_point_eV": 0.13, "energies_of_other_net_spins_above_it_unrelaxed_with_64_sites_and_one_k_point_eV": {"3 μB": 1.14}}, "top_of_the_host's_phonon_bands_in_r²SCAN": "519 cm⁻¹, from the force constants of a perfect cell of 216 sites.", "local_modes": "In r²SCAN none was found about Li#1, whose motion is shared among the host's own modes, or only weakly localised.", "light_atoms_in_r²SCAN": [{"atom": "Li#1", "neighbours_Å": {"Zn#2": 2.368, "Si#3": 2.493, "Si#4": 2.493, "Si#5": 2.494, "Si#6": 2.644, "Si#7": 2.647, "Si#8": 2.676, "Si#9": 2.79, "Si#10": 2.807, "Si#11": 2.822}, "principal_axes": [{"axis": "-0.59 0.58 -0.56", "force_constant_eV/Å²": 4.59, "own_wavenumber_cm⁻¹": 422, "quartiles_cm⁻¹": [400, 430, 470]}, {"axis": "0.79 0.56 -0.25", "force_constant_eV/Å²": 3.82, "own_wavenumber_cm⁻¹": 385, "quartiles_cm⁻¹": [330, 360, 420]}, {"axis": "-0.16 0.59 0.79", "force_constant_eV/Å²": 3.74, "own_wavenumber_cm⁻¹": 381, "quartiles_cm⁻¹": [330, 360, 410]}]}], "own_wavenumber_of_Li#1_along_its_stiffest_axis": {"by_method_with_64_sites_and_one_k_point_cm⁻¹": {"r²SCAN": 420, "HSE06": 419, "PBEsol": 418, "RPBE": 422}, "methods'_range_as_%_of_their_mean": 0.8}, "bonds_by_method_with_64_sites_and_one_k_point_Å": {"Li#1–Zn#2": {"r²SCAN": 2.372, "HSE06": 2.381, "PBEsol": 2.372, "RPBE": 2.384}}, "host_crystal": {"primitive_cell_Å": ["0.0000 2.7221 -2.7221", "-2.7221 -2.7221 0.0000", "0.0000 2.7221 2.7221"], "supercell_matrices": {"216 sites": [[-3, -6, -3], [-3, 0, 3], [-3, 0, -3]], "64 sites": [[-2, -4, -2], [-2, 0, 2], [-2, 0, -2]]}}, "run_times": ["r²SCAN relaxation, force constants and local modes, in VASP, in the main cell (217 atoms): 27,334 s on 32 vCPUs (Intel Xeon).", "r²SCAN relaxation and displacements, in VASP, in the small cell (65 atoms): 837 s on 16 vCPUs (AMD EPYC).", "HSE06 relaxation and displacements, in VASP, in the small cell (65 atoms): 2,900 s on 32 vCPUs (AMD EPYC).", "PBEsol relaxation and displacements, in VASP, in the small cell (65 atoms): 143 s on 16 vCPUs (AMD EPYC).", "RPBE relaxation and displacements, in VASP, in the small cell (65 atoms): 292 s on 16 vCPUs (AMD EPYC).", "r²SCAN single point at another spin, in VASP, in the small cell (65 atoms): 78 s on 16 vCPUs (Intel Xeon)."]}